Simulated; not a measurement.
{"series": "Thermal ALD from Ru3(CO)12 and Al(CH3)2Cl and then H2", "what_changes": "the film or its face", "about": "These values are gathered from the members' own records, and the series may have further members that aren't given here. A pair of members is compared in the methods that have both. The methods disagree on it if two put it in opposite orders, each by more than any stated margin, and it's otherwise too close to tell if one is within that margin. Signs are counted likewise. A percentage is null where the mean size is within the margin. Agreement between methods doesn't show that they're right.", "quantities": [{"quantity": "the lowest temperature at which the precursor by itself goes on depositing its metal, or a carbide, nitride, oxide or phosphide of it, in K", "methods_and_checks": ["Our own mean-field simulations of thermal ALD on one face of the film, every 25 °C from 50 to 650 °C, with rate constants from plane-wave DFT: rev-vdW-DF2's structures and vibrations, and each functional's single points. Doses are 10 Pa of the precursor for 2 s and 100 Pa of each co-reactant for 10 s. optB88-vdW is close kin to rev-vdW-DF2, and RPBE has no dispersion, which can give a molecule a false barrier to landing. The model has only the film's own surface and buries free carbon only where a quantity says so, so it can miss the decomposition that ends a real window. It assumes that by-products never return, so that an uphill cycle can run, that a dose of Si or B limits itself, and that just one layer of a compound film can react in a cycle, and mixes freely. It also assumes that H and a co-reactant's own species don't crowd the precursor's, though in DFT's layers they do. Many windows rest on that, so a note gives rev-vdW-DF2's value with shared crowding where it differs. Each cycle has its own list of steps, whose choice can change a carbon-bearing precursor's growth hundreds of times, and decide whether there is any. A full layer can jam, since a step's products need their whole size in it, which can give a false lack of growth. Growth can be very sensitive to those sizes: making one residue 7% smaller cut one cycle's a hundredfold, and giving fragments that differ only in H their own sizes, in place of one, moved some onsets by over 200 K, in several functionals alike. Growth counts as the film's where it's near its composition, the precursor doesn't go on depositing with its residues, and no one foreign solid stays favoured, with over one atom a nm² of its foreign elements on the face, through all the doses (in unlimited growth, the precursor's) of the last cycle, or of most of the last ones where they swing. One usually is after some dose, so a real film may be impure. Growth doesn't count as self-limited where a longer dose of the precursor, or of a co-reactant with Al or Zn, was found to raise the deposit steeply, to several layers. All four functionals put every checked deposition from a halide, a carbonyl or RuO4 too far uphill, by about half of its enthalpy's mean size, so a lack of growth, or etching, may be false even where they agree. This model missed our pass mark against published processes (70% of each outcome right, and temperatures within 50 K, better than guessing their median and 75% in order). So did an earlier version, whose cases guided its changes. It ran at its own doses, on flat faces, and is fitted to no case, but wasn't built blind to any. Growth counted, self-limited or not, at any temperature that the paper tried, unless one foreign solid stayed favoured. The figures are rev-vdW-DF2's. Its new cases are too few for a pass. Of 6 processes that grew the metal, it grew it in 3, but all of those are just old cases with one more dose. In 6 that grew an oxide or a nitride, it grew no metal, but nothing else either. For 7 precursors, its temperatures of decomposition were a mean 219 K from the published ones (42% of the absolute temperature; +162 K with its sign), or 120 K (23%; +40 K) if their carbon can become graphite, against 85 K for guessing their median. Many of the published ones are only upper bounds, and one is disputed. On the old cases, which are no test of the changes, it grew the metal in 19 of the 24 that did (RPBE in 4, and rev-vdW-DF2 in 2 if every adsorbate crowds every other), and wrongly in 3 of the 11 that didn't. It was off by 78 K (16%; +58 K) in 18 lowest reported temperatures of growth, against 47 K for guessing, and by 267 K (50%; +255 K) in 8 of decomposition, or 126 K (24%; +37 K) with graphite, against 86 K. Temperatures outside 50 to 650 °C count as those ends, and without graphite 9 of the 15 precursors didn't decompose below 650 °C. Most of the processes that grew the metal burn the ligands of Ru, Rh or Ir, and none confirms the model's growth from a chloride, or of a silicide or an aluminide. The model also missed our pass mark on published processes for Co, Cu, Ni, Pt, W and four nitrides, with no silicide or aluminide among them. They were listed beforehand, but the model was then changed after runs on closely related cycles, and a few weren't calculated. In rev-vdW-DF2 it grew the metal in 13 of 15 that did (7 if every adsorbate crowds every other, and 4 in RPBE), though two of those were only a Cu precursor's own decomposition. The count stayed at 13 until more of nitrogen's steps were added, which made it 14, but that came after these results had been seen, so the gain is no test. It grew the metal in just 2 of 12 more that had been set aside as poorer tests. It grew a conducting nitride in 2 of 10 that did, and only from 450 °C. Of 28 that gave an oxide, another nitride or nothing, it wrongly grew the conductor in 11 (4 with that crowding), and nothing in 14. With O₂ or O₃ as the only co-reactant, all 12 processes of Co, Cu, Ni and W really gave oxides, but it gave the metal in 7. It was off by a mean 122 K (23% of the absolute temperature; +89 K with its sign) in 11 lowest reported temperatures of growth, most of all on the nitrides, against 79 K for guessing their median. In 11 temperatures of decomposition, many only bounds and none on Cu or Ni, it was off by 264 K (51%; +264 K), or 135 K (26%; +84 K) with graphite, against 66 K. Those figures count as 650 °C the 2 that didn't grow below that, and the 7 that didn't decompose (1 with graphite)."], "members": [{"member": "RuAl(100)", "note": "Any metal from the precursor by itself grows at this compound face's rates, though it would soon cover the face, so such growth may be false. The precursor's carbon has no sink in the model's main runs, so any that stays shuts the face, and limits the growth by assumption. A lack of deposition by the precursor alone, or a window's upper end, is therefore no sign that it's stable. In the other limit, if its carbon can also become graphite with no barrier, which may be too easy, the precursor alone first goes on depositing at 425 °C in rev-vdW-DF2. Only bare C atoms and chains become graphite, so any other fragments can jam the face, and delay that by over 100 K.", "rev-vdW-DF2": 698.0, "r²SCAN+rVV10": 773.0, "optB88-vdW": 698.0, "RPBE": 798.0}, {"member": "RuAl(110)", "note": "Perhaps lower in RPBE. Any metal from the precursor by itself grows at this compound face's rates, though it would soon cover the face, so such growth may be false. The precursor's carbon has no sink in the model's main runs, so any that stays shuts the face, and limits the growth by assumption. A lack of deposition by the precursor alone, or a window's upper end, is therefore no sign that it's stable. In the other limit, if its carbon can also become graphite with no barrier, which may be too easy, the precursor alone first goes on depositing at 150 °C in rev-vdW-DF2. Only bare C atoms and chains become graphite, so any other fragments can jam the face, and delay that by over 100 K.", "rev-vdW-DF2": 423.0, "r²SCAN+rVV10": 473.0, "optB88-vdW": 398.0, "RPBE": 323.0}], "agreement": {"margin": 25.0, "all methods but RPBE": {"on_each_member's_sign": {"agree": 2, "disagree": 0}, "on_each_pair's_order": {"agree": 1, "disagree": 0}}, "all methods": {"on_each_member's_sign": {"agree": 2, "disagree": 0}, "on_each_pair's_order": {"agree": 1, "disagree": 0}}, "r²SCAN+rVV10 against rev-vdW-DF2": {"on_each_member's_sign": {"agree": 2, "disagree": 0}, "on_each_pair's_order": {"agree": 1, "disagree": 0}, "mean_difference": 62.5, "mean_absolute_difference_as_percent_of_the_mean_size": 11.2, "mean_absolute_difference_in_changes_between_members_as_percent_of_their_mean_size": 9.1}, "optB88-vdW against rev-vdW-DF2": {"on_each_member's_sign": {"agree": 2, "disagree": 0}, "on_each_pair's_order": {"agree": 1, "disagree": 0}, "mean_difference": -12.5, "mean_absolute_difference_as_percent_of_the_mean_size": 2.2, "mean_absolute_difference_in_changes_between_members_as_percent_of_their_mean_size": 9.1}, "RPBE against rev-vdW-DF2": {"on_each_member's_sign": {"agree": 2, "disagree": 0}, "on_each_pair's_order": {"agree": 1, "disagree": 0}, "mean_difference": 0.0, "mean_absolute_difference_as_percent_of_the_mean_size": 17.8, "mean_absolute_difference_in_changes_between_members_as_percent_of_their_mean_size": 72.7}}}, {"quantity": "the lowest temperature at which the precursor by itself goes on depositing if its carbon can also become graphite with no barrier, in K", "methods_and_checks": ["Our own mean-field simulations of thermal ALD on one face of the film, every 25 °C from 50 to 650 °C, with rate constants from plane-wave DFT: rev-vdW-DF2's structures and vibrations, and each functional's single points. Doses are 10 Pa of the precursor for 2 s and 100 Pa of each co-reactant for 10 s. optB88-vdW is close kin to rev-vdW-DF2, and RPBE has no dispersion, which can give a molecule a false barrier to landing. The model has only the film's own surface and buries free carbon only where a quantity says so, so it can miss the decomposition that ends a real window. It assumes that by-products never return, so that an uphill cycle can run, that a dose of Si or B limits itself, and that just one layer of a compound film can react in a cycle, and mixes freely. It also assumes that H and a co-reactant's own species don't crowd the precursor's, though in DFT's layers they do. Many windows rest on that, so a note gives rev-vdW-DF2's value with shared crowding where it differs. Each cycle has its own list of steps, whose choice can change a carbon-bearing precursor's growth hundreds of times, and decide whether there is any. A full layer can jam, since a step's products need their whole size in it, which can give a false lack of growth. Growth can be very sensitive to those sizes: making one residue 7% smaller cut one cycle's a hundredfold, and giving fragments that differ only in H their own sizes, in place of one, moved some onsets by over 200 K, in several functionals alike. Growth counts as the film's where it's near its composition, the precursor doesn't go on depositing with its residues, and no one foreign solid stays favoured, with over one atom a nm² of its foreign elements on the face, through all the doses (in unlimited growth, the precursor's) of the last cycle, or of most of the last ones where they swing. One usually is after some dose, so a real film may be impure. Growth doesn't count as self-limited where a longer dose of the precursor, or of a co-reactant with Al or Zn, was found to raise the deposit steeply, to several layers. All four functionals put every checked deposition from a halide, a carbonyl or RuO4 too far uphill, by about half of its enthalpy's mean size, so a lack of growth, or etching, may be false even where they agree. This model missed our pass mark against published processes (70% of each outcome right, and temperatures within 50 K, better than guessing their median and 75% in order). So did an earlier version, whose cases guided its changes. It ran at its own doses, on flat faces, and is fitted to no case, but wasn't built blind to any. Growth counted, self-limited or not, at any temperature that the paper tried, unless one foreign solid stayed favoured. The figures are rev-vdW-DF2's. Its new cases are too few for a pass. Of 6 processes that grew the metal, it grew it in 3, but all of those are just old cases with one more dose. In 6 that grew an oxide or a nitride, it grew no metal, but nothing else either. For 7 precursors, its temperatures of decomposition were a mean 219 K from the published ones (42% of the absolute temperature; +162 K with its sign), or 120 K (23%; +40 K) if their carbon can become graphite, against 85 K for guessing their median. Many of the published ones are only upper bounds, and one is disputed. On the old cases, which are no test of the changes, it grew the metal in 19 of the 24 that did (RPBE in 4, and rev-vdW-DF2 in 2 if every adsorbate crowds every other), and wrongly in 3 of the 11 that didn't. It was off by 78 K (16%; +58 K) in 18 lowest reported temperatures of growth, against 47 K for guessing, and by 267 K (50%; +255 K) in 8 of decomposition, or 126 K (24%; +37 K) with graphite, against 86 K. Temperatures outside 50 to 650 °C count as those ends, and without graphite 9 of the 15 precursors didn't decompose below 650 °C. Most of the processes that grew the metal burn the ligands of Ru, Rh or Ir, and none confirms the model's growth from a chloride, or of a silicide or an aluminide. The model also missed our pass mark on published processes for Co, Cu, Ni, Pt, W and four nitrides, with no silicide or aluminide among them. They were listed beforehand, but the model was then changed after runs on closely related cycles, and a few weren't calculated. In rev-vdW-DF2 it grew the metal in 13 of 15 that did (7 if every adsorbate crowds every other, and 4 in RPBE), though two of those were only a Cu precursor's own decomposition. The count stayed at 13 until more of nitrogen's steps were added, which made it 14, but that came after these results had been seen, so the gain is no test. It grew the metal in just 2 of 12 more that had been set aside as poorer tests. It grew a conducting nitride in 2 of 10 that did, and only from 450 °C. Of 28 that gave an oxide, another nitride or nothing, it wrongly grew the conductor in 11 (4 with that crowding), and nothing in 14. With O₂ or O₃ as the only co-reactant, all 12 processes of Co, Cu, Ni and W really gave oxides, but it gave the metal in 7. It was off by a mean 122 K (23% of the absolute temperature; +89 K with its sign) in 11 lowest reported temperatures of growth, most of all on the nitrides, against 79 K for guessing their median. In 11 temperatures of decomposition, many only bounds and none on Cu or Ni, it was off by 264 K (51%; +264 K), or 135 K (26%; +84 K) with graphite, against 66 K. Those figures count as 650 °C the 2 that didn't grow below that, and the 7 that didn't decompose (1 with graphite)."], "members": [{"member": "RuAl(100)", "note": "Any metal from the precursor by itself grows at this compound face's rates, though it would soon cover the face, so such growth may be false. The precursor's carbon has no sink in the model's main runs, so any that stays shuts the face, and limits the growth by assumption. A lack of deposition by the precursor alone, or a window's upper end, is therefore no sign that it's stable. In the other limit, if its carbon can also become graphite with no barrier, which may be too easy, the precursor alone first goes on depositing at 425 °C in rev-vdW-DF2. Only bare C atoms and chains become graphite, so any other fragments can jam the face, and delay that by over 100 K.", "rev-vdW-DF2": 698.0, "r²SCAN+rVV10": 773.0, "optB88-vdW": 698.0, "RPBE": 798.0}, {"member": "RuAl(110)", "note": "Perhaps lower in RPBE. Any metal from the precursor by itself grows at this compound face's rates, though it would soon cover the face, so such growth may be false. The precursor's carbon has no sink in the model's main runs, so any that stays shuts the face, and limits the growth by assumption. A lack of deposition by the precursor alone, or a window's upper end, is therefore no sign that it's stable. In the other limit, if its carbon can also become graphite with no barrier, which may be too easy, the precursor alone first goes on depositing at 150 °C in rev-vdW-DF2. Only bare C atoms and chains become graphite, so any other fragments can jam the face, and delay that by over 100 K.", "rev-vdW-DF2": 423.0, "r²SCAN+rVV10": 473.0, "optB88-vdW": 398.0, "RPBE": 323.0}], "agreement": {"margin": 25.0, "all methods but RPBE": {"on_each_member's_sign": {"agree": 2, "disagree": 0}, "on_each_pair's_order": {"agree": 1, "disagree": 0}}, "all methods": {"on_each_member's_sign": {"agree": 2, "disagree": 0}, "on_each_pair's_order": {"agree": 1, "disagree": 0}}, "r²SCAN+rVV10 against rev-vdW-DF2": {"on_each_member's_sign": {"agree": 2, "disagree": 0}, "on_each_pair's_order": {"agree": 1, "disagree": 0}, "mean_difference": 62.5, "mean_absolute_difference_as_percent_of_the_mean_size": 11.2, "mean_absolute_difference_in_changes_between_members_as_percent_of_their_mean_size": 9.1}, "optB88-vdW against rev-vdW-DF2": {"on_each_member's_sign": {"agree": 2, "disagree": 0}, "on_each_pair's_order": {"agree": 1, "disagree": 0}, "mean_difference": -12.5, "mean_absolute_difference_as_percent_of_the_mean_size": 2.2, "mean_absolute_difference_in_changes_between_members_as_percent_of_their_mean_size": 9.1}, "RPBE against rev-vdW-DF2": {"on_each_member's_sign": {"agree": 2, "disagree": 0}, "on_each_pair's_order": {"agree": 1, "disagree": 0}, "mean_difference": 0.0, "mean_absolute_difference_as_percent_of_the_mean_size": 17.8, "mean_absolute_difference_in_changes_between_members_as_percent_of_their_mean_size": 72.7}}}, {"quantity": "the width of the film's window of self-limited growth up to 400 °C, in K (25 for each temperature in it)", "methods_and_checks": ["Our own mean-field simulations of thermal ALD on one face of the film, every 25 °C from 50 to 650 °C, with rate constants from plane-wave DFT: rev-vdW-DF2's structures and vibrations, and each functional's single points. Doses are 10 Pa of the precursor for 2 s and 100 Pa of each co-reactant for 10 s. optB88-vdW is close kin to rev-vdW-DF2, and RPBE has no dispersion, which can give a molecule a false barrier to landing. The model has only the film's own surface and buries free carbon only where a quantity says so, so it can miss the decomposition that ends a real window. It assumes that by-products never return, so that an uphill cycle can run, that a dose of Si or B limits itself, and that just one layer of a compound film can react in a cycle, and mixes freely. It also assumes that H and a co-reactant's own species don't crowd the precursor's, though in DFT's layers they do. Many windows rest on that, so a note gives rev-vdW-DF2's value with shared crowding where it differs. Each cycle has its own list of steps, whose choice can change a carbon-bearing precursor's growth hundreds of times, and decide whether there is any. A full layer can jam, since a step's products need their whole size in it, which can give a false lack of growth. Growth can be very sensitive to those sizes: making one residue 7% smaller cut one cycle's a hundredfold, and giving fragments that differ only in H their own sizes, in place of one, moved some onsets by over 200 K, in several functionals alike. Growth counts as the film's where it's near its composition, the precursor doesn't go on depositing with its residues, and no one foreign solid stays favoured, with over one atom a nm² of its foreign elements on the face, through all the doses (in unlimited growth, the precursor's) of the last cycle, or of most of the last ones where they swing. One usually is after some dose, so a real film may be impure. Growth doesn't count as self-limited where a longer dose of the precursor, or of a co-reactant with Al or Zn, was found to raise the deposit steeply, to several layers. All four functionals put every checked deposition from a halide, a carbonyl or RuO4 too far uphill, by about half of its enthalpy's mean size, so a lack of growth, or etching, may be false even where they agree. This model missed our pass mark against published processes (70% of each outcome right, and temperatures within 50 K, better than guessing their median and 75% in order). So did an earlier version, whose cases guided its changes. It ran at its own doses, on flat faces, and is fitted to no case, but wasn't built blind to any. Growth counted, self-limited or not, at any temperature that the paper tried, unless one foreign solid stayed favoured. The figures are rev-vdW-DF2's. Its new cases are too few for a pass. Of 6 processes that grew the metal, it grew it in 3, but all of those are just old cases with one more dose. In 6 that grew an oxide or a nitride, it grew no metal, but nothing else either. For 7 precursors, its temperatures of decomposition were a mean 219 K from the published ones (42% of the absolute temperature; +162 K with its sign), or 120 K (23%; +40 K) if their carbon can become graphite, against 85 K for guessing their median. Many of the published ones are only upper bounds, and one is disputed. On the old cases, which are no test of the changes, it grew the metal in 19 of the 24 that did (RPBE in 4, and rev-vdW-DF2 in 2 if every adsorbate crowds every other), and wrongly in 3 of the 11 that didn't. It was off by 78 K (16%; +58 K) in 18 lowest reported temperatures of growth, against 47 K for guessing, and by 267 K (50%; +255 K) in 8 of decomposition, or 126 K (24%; +37 K) with graphite, against 86 K. Temperatures outside 50 to 650 °C count as those ends, and without graphite 9 of the 15 precursors didn't decompose below 650 °C. Most of the processes that grew the metal burn the ligands of Ru, Rh or Ir, and none confirms the model's growth from a chloride, or of a silicide or an aluminide. The model also missed our pass mark on published processes for Co, Cu, Ni, Pt, W and four nitrides, with no silicide or aluminide among them. They were listed beforehand, but the model was then changed after runs on closely related cycles, and a few weren't calculated. In rev-vdW-DF2 it grew the metal in 13 of 15 that did (7 if every adsorbate crowds every other, and 4 in RPBE), though two of those were only a Cu precursor's own decomposition. The count stayed at 13 until more of nitrogen's steps were added, which made it 14, but that came after these results had been seen, so the gain is no test. It grew the metal in just 2 of 12 more that had been set aside as poorer tests. It grew a conducting nitride in 2 of 10 that did, and only from 450 °C. Of 28 that gave an oxide, another nitride or nothing, it wrongly grew the conductor in 11 (4 with that crowding), and nothing in 14. With O₂ or O₃ as the only co-reactant, all 12 processes of Co, Cu, Ni and W really gave oxides, but it gave the metal in 7. It was off by a mean 122 K (23% of the absolute temperature; +89 K with its sign) in 11 lowest reported temperatures of growth, most of all on the nitrides, against 79 K for guessing their median. In 11 temperatures of decomposition, many only bounds and none on Cu or Ni, it was off by 264 K (51%; +264 K), or 135 K (26%; +84 K) with graphite, against 66 K. Those figures count as 650 °C the 2 that didn't grow below that, and the 7 that didn't decompose (1 with graphite)."], "members": [{"member": "RuAl(100)", "note": "Any metal from the precursor by itself grows at this compound face's rates, though it would soon cover the face, so such growth may be false. The precursor's carbon has no sink in the model's main runs, so any that stays shuts the face, and limits the growth by assumption. A lack of deposition by the precursor alone, or a window's upper end, is therefore no sign that it's stable. In the other limit, if its carbon can also become graphite with no barrier, which may be too easy, the precursor alone first goes on depositing at 425 °C in rev-vdW-DF2. Only bare C atoms and chains become graphite, so any other fragments can jam the face, and delay that by over 100 K.", "rev-vdW-DF2": 0.0, "r²SCAN+rVV10": 0.0, "optB88-vdW": 0.0, "RPBE": 0.0}, {"member": "RuAl(110)", "note": "Any metal from the precursor by itself grows at this compound face's rates, though it would soon cover the face, so such growth may be false. The precursor's carbon has no sink in the model's main runs, so any that stays shuts the face, and limits the growth by assumption. A lack of deposition by the precursor alone, or a window's upper end, is therefore no sign that it's stable. In the other limit, if its carbon can also become graphite with no barrier, which may be too easy, the precursor alone first goes on depositing at 150 °C in rev-vdW-DF2. Only bare C atoms and chains become graphite, so any other fragments can jam the face, and delay that by over 100 K.", "rev-vdW-DF2": 0.0, "r²SCAN+rVV10": 0.0, "optB88-vdW": 0.0, "RPBE": 0.0}], "agreement": {"margin": 25.0, "all methods but RPBE": {"on_each_member's_sign": {"agree": 0, "disagree": 0, "too_close_to_tell": 2}, "on_each_pair's_order": {"agree": 0, "disagree": 0, "too_close_to_tell": 1}}, "all methods": {"on_each_member's_sign": {"agree": 0, "disagree": 0, "too_close_to_tell": 2}, "on_each_pair's_order": {"agree": 0, "disagree": 0, "too_close_to_tell": 1}}, "r²SCAN+rVV10 against rev-vdW-DF2": {"on_each_member's_sign": {"agree": 0, "disagree": 0, "too_close_to_tell": 2}, "on_each_pair's_order": {"agree": 0, "disagree": 0, "too_close_to_tell": 1}, "mean_difference": 0.0, "mean_absolute_difference_as_percent_of_the_mean_size": null, "mean_absolute_difference_in_changes_between_members_as_percent_of_their_mean_size": null}, "optB88-vdW against rev-vdW-DF2": {"on_each_member's_sign": {"agree": 0, "disagree": 0, "too_close_to_tell": 2}, "on_each_pair's_order": {"agree": 0, "disagree": 0, "too_close_to_tell": 1}, "mean_difference": 0.0, "mean_absolute_difference_as_percent_of_the_mean_size": null, "mean_absolute_difference_in_changes_between_members_as_percent_of_their_mean_size": null}, "RPBE against rev-vdW-DF2": {"on_each_member's_sign": {"agree": 0, "disagree": 0, "too_close_to_tell": 2}, "on_each_pair's_order": {"agree": 0, "disagree": 0, "too_close_to_tell": 1}, "mean_difference": 0.0, "mean_absolute_difference_as_percent_of_the_mean_size": null, "mean_absolute_difference_in_changes_between_members_as_percent_of_their_mean_size": null}}}]}